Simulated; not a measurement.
{"title": "Ordered monolayers of R–Si(OH)₃ (R = pentafluorophenyl) on 4H-SiC(0001), with one OH on each top Si atom", "method": "Plane-wave PAW DFT in VASP 6.6.1, at 0 K with no vibrations. rev-vdW-DF2 relaxed the structures, and r²SCAN+rVV10, optB88-vdW and BEEF-vdW are single points on those. The three vdW-DFs use VASP's recommended PAW datasets at 500 eV, and r²SCAN+rVV10 harder ones at 600 eV. The single points have real-space projectors, a dipole correction and on a metal a finer mesh of k-points than the relaxations. Smearing is Gaussian, of 0.15 eV on a metal and otherwise 0.03, and energies are extrapolated to none. At each density, rigid molecules with extended chains were packed from random starts, the learned potential PET-MAD-S with D3 relaxed and varied the best of those, and DFT relaxed the lowest few. The free molecule is the lowest of up to four conformers, with its chain extended.", "known_errors": "This kind of calculation missed our marks against measured monolayers, each of which was compared at its measured density, or else at the one with the lowest energy per molecule. For 33 layers the change of work function was off by 0.5 to 0.6 eV (69 to 87%, by the functional), mostly too negative, which is about as poor as guessing one value. Only 8 of those were measured from a clean face, and there rev-vdW-DF2 was off by 0.4 eV (56%). The tilts of 22 were off by 23° (109%), mostly too large. The thicknesses of 13 were off by 18%, and the densities of 18 by 19%, both mostly too small. The energies are unchecked. A second, harder search of 55 random layers found a packing over 0.1 eV lower for 3 of them, by up to 0.3 eV (16%). It moved their changes of work function, which depend strongly on the packing, by about 0.14 eV (12%) on average, and by up to 1.6 eV. Finer k-points moved 16 layers' energies by at most 0.02 eV (0.3% on average). The layer is a perfect crystal with at most three molecules in its cell, on a flat face. So small a cell can space the heads unevenly, which overstates a layer's crowding. A real layer has disordered chains, domains and pinholes, and may rebuild the face, as thiolates do on Cu, Ag and Au by binding adatoms. The search started from the stated form of the head, with acidic protons free to move, so another form may be lower. No barrier to forming the layer, or to its falling apart, was calculated. The energies leave out the entropy that a gas loses on binding, and any solvent, so they don't by themselves say which density forms. Its silanols aren't condensed with each other, as a real silane layer's partly are.", "face": {"name": "4H-SiC(0001), with one OH on each top Si atom", "made": "The slab was cut from the bulk crystal, with 4 bilayers and an H-capped back. The lowest bilayer and its H are held. The best arrangements from annealing with the learned potential PET-MAD-S were at most 0.01 eV lower in DFT. It keeps the lattice constants of r²SCAN+rVV10, and was relaxed again in each layer's own cell.", "reference": "In some cells the clean face takes another form, which in rev-vdW-DF2 lowers its energy by 0.17 eV per nm², and changes its work function by +0.25 eV. The energies and changes of work function all count from that form, whose gain per area and vacuum level are from runs in one such cell.", "caveat": "The full, ordered layer is an idealised ending. It ends on a hexagonally stacked bilayer, which is one of this polytype's two sorts of terrace."}, "molecule": {"formula": "C₆H₃F₅O₃Si", "smiles": "O[Si](O)(O)c1c(F)c(F)c(F)c(F)c1F", "R": "pentafluorophenyl"}, "equation": "O–H* + R–Si(OH)₃ → O–Si(OH)₂R* + H₂O", "notation": "* marks what is on the face, and a negative energy is downhill from the clean face and the gas. A tilt is from the face's normal, and the thickness runs from the clean face's highest atom to each molecule's highest, both other than H, and is averaged over the cell's molecules. The change of work function is that of the vacuum level over the face, against that under the slab. It leaves out band bending.", "layers": [{"molecules_per_nm²": 4.07, "area_per_molecule_Å²": 24.6, "molecules_in_the_cell": 2, "k_points": "2×3", "energy_of_the_equation_per_molecule_eV": {"rev-vdW-DF2": 0.11, "r²SCAN+rVV10": -0.04, "optB88-vdW": -0.21, "BEEF-vdW": 0.68}, "energy_per_area_in_rev-vdW-DF2_eV_per_nm²": 0.5, "change_of_work_function_eV": {"rev-vdW-DF2": 0.27, "r²SCAN+rVV10": 0.26, "optB88-vdW": 0.29, "BEEF-vdW": 0.32}, "tilt_of_each_tail_degrees": [17, 17], "thickness_Å": 7.3, "each_molecule's_bonds_to_the_face_Å": ["Si–O 1.63", "Si–O 1.64"], "packings_relaxed_with_the_potential": 80, "DFT's_other_packings_above_it_eV_per_molecule": [0.01, 0.05]}, {"molecules_per_nm²": 3.49, "area_per_molecule_Å²": 28.7, "molecules_in_the_cell": 2, "k_points": "2×3", "energy_of_the_equation_per_molecule_eV": {"rev-vdW-DF2": -0.26, "r²SCAN+rVV10": -0.47, "optB88-vdW": -0.58, "BEEF-vdW": 0.28}, "energy_per_area_in_rev-vdW-DF2_eV_per_nm²": -0.9, "change_of_work_function_eV": {"rev-vdW-DF2": 1.02, "r²SCAN+rVV10": 1.03, "optB88-vdW": 1.04, "BEEF-vdW": 1.06}, "tilt_of_each_tail_degrees": [35, 32], "thickness_Å": 6.5, "each_molecule's_bonds_to_the_face_Å": ["Si–O 1.66", "Si–O 1.65"], "packings_relaxed_with_the_potential": 80, "DFT's_other_packings_above_it_eV_per_molecule": [0.0, 0.16]}, {"molecules_per_nm²": 3.05, "area_per_molecule_Å²": 32.8, "molecules_in_the_cell": 1, "k_points": "3×3", "energy_of_the_equation_per_molecule_eV": {"rev-vdW-DF2": -0.64, "r²SCAN+rVV10": -0.75, "optB88-vdW": -0.95, "BEEF-vdW": -0.22}, "energy_per_area_in_rev-vdW-DF2_eV_per_nm²": -2.0, "change_of_work_function_eV": {"rev-vdW-DF2": 0.58, "r²SCAN+rVV10": 0.59, "optB88-vdW": 0.59, "BEEF-vdW": 0.61}, "tilt_of_each_tail_degrees": [40], "thickness_Å": 6.1, "each_molecule's_bonds_to_the_face_Å": ["Si–O 1.63"], "packings_relaxed_with_the_potential": 80, "DFT's_other_packings_above_it_eV_per_molecule": [0.07, 0.09]}], "between_the_densities": {"molecules_per_nm²_with_the_lowest_energy_per_molecule": {"rev-vdW-DF2": 3.05, "r²SCAN+rVV10": 3.05, "optB88-vdW": 3.05, "BEEF-vdW": 3.05}, "one_density_is_within_0.05_eV_of_the_lowest_in_every_method": true, "energy_of_each_added_molecule_eV": {"from 3.05 to 3.49 per nm²": {"rev-vdW-DF2": 2.4, "r²SCAN+rVV10": 1.5, "optB88-vdW": 2.0, "BEEF-vdW": 3.8}, "from 3.49 to 4.07 per nm²": {"rev-vdW-DF2": 2.4, "r²SCAN+rVV10": 2.5, "optB88-vdW": 2.0, "BEEF-vdW": 3.0}}, "note": "An added molecule's energy is a small difference between two layers, which magnifies their errors several times."}, "structure_of_one_layer": {"molecules_per_nm²": 3.05, "cell_Å": [[-5.326, -3.075, 0.0], [2.663, -4.612, 0.0], [0.0, 0.0, 36.0]], "atoms_Å": ["C -2.66 -4.61 2.10 held", "H -2.66 -4.61 1.00 held", "Si -1.78 -3.08 2.73 held", "C -1.77 -3.08 4.63", "Si -2.66 -4.61 5.26", "C -2.66 -4.61 7.15", "Si -0.88 -4.61 7.78", "C -0.88 -4.61 9.67", "Si -2.65 -4.59 10.29", "O -2.58 -4.37 11.96", "H -2.81 -3.42 12.18", "C 0.00 -3.08 2.10 held", "H 0.00 -3.07 1.00 held", "Si 0.89 -1.54 2.73 held", "C 0.89 -1.54 4.63", "Si 0.00 -3.07 5.26", "C 0.01 -3.07 7.16", "Si 1.79 -3.08 7.81", "C -3.53 -6.15 9.73", "Si 0.01 -3.07 10.30", "O 0.14 -3.09 11.95", "H -0.59 -3.46 12.48", "C -2.66 -1.54 2.10 held", "H -2.66 -1.54 1.00 held", "Si 0.89 -4.61 2.73 held", "C 0.89 -4.61 4.62", "Si -2.66 -1.54 5.26", "C -2.66 -1.54 7.15", "Si -0.89 -1.54 7.79", "C -0.90 -1.54 9.69", "Si -2.68 -1.55 10.28", "O -2.83 -1.76 11.92", "H 0.18 -5.74 12.63", "C 0.00 -0.00 2.10 held", "H 0.00 0.00 1.00 held", "Si -1.78 -6.15 2.73 held", "C -1.78 -6.15 4.62", "Si -0.00 0.00 5.26", "C -0.01 -0.00 7.15", "Si -3.56 -3.08 7.78", "C -3.58 -3.08 9.67", "Si -5.34 -3.10 10.35", "O -5.34 -3.21 12.01", "Si 2.34 -4.45 13.58", "O 0.75 -4.90 13.81", "O 2.68 -2.92 13.96", "C 3.23 -5.44 14.93", "C 4.21 -4.91 15.77", "F 4.66 -3.63 15.62", "C 4.78 -5.60 16.84", "F 5.70 -5.01 17.62", "C 4.36 -6.89 17.11", "F 4.91 -7.60 18.12", "C 3.35 -7.46 16.34", "F 2.95 -8.73 16.59", "C 2.81 -6.73 15.28", "F 1.81 -7.35 14.58", "H 0.46 -5.26 14.67", "H 2.67 -2.27 13.20"]}, "run_times": ["rev-vdW-DF2 relaxation of a molecule in VASP, with the learned potential PET-MAD-S choosing the steps, 2 runs (18 atoms): 973 to 1,180 s each on 32 vCPUs (AMD EPYC).", "single points of a molecule in VASP, in rev-vdW-DF2, optB88-vdW, BEEF-vdW (18 atoms): 1,552 s on 32 vCPUs (AMD EPYC).", "single points of a molecule in VASP, in r²SCAN+rVV10 (18 atoms): 356 s on 32 vCPUs (AMD EPYC).", "single points of a molecule in VASP, in rev-vdW-DF2, optB88-vdW (18 atoms): 1,046 s on 32 vCPUs (AMD EPYC).", "rev-vdW-DF2 relaxation of a molecule in VASP, with the learned potential PET-MAD-S choosing the steps (3 atoms): 206 s on 8 vCPUs (AMD EPYC).", "single points of a molecule in VASP, in rev-vdW-DF2, optB88-vdW, BEEF-vdW (3 atoms): 410 s on 8 vCPUs (AMD EPYC).", "single points of a molecule in VASP, in r²SCAN+rVV10 (3 atoms): 295 s on 8 vCPUs (AMD EPYC).", "search over packings with the learned potential PET-MAD-S and D3, 2 runs (96 to 107 atoms): 494 to 515 s each on 32 vCPUs (Intel Xeon).", "rev-vdW-DF2 relaxation in VASP, with the learned potential PET-MAD-S choosing the steps, 14 runs (59 to 107 atoms): 174 to 623 s each on 32 vCPUs (AMD EPYC, Intel Xeon).", "single points in VASP, in rev-vdW-DF2, optB88-vdW, BEEF-vdW, 5 runs (59 to 107 atoms): 183 to 362 s each on 32 vCPUs (AMD EPYC, Intel Xeon).", "single points in VASP, in r²SCAN+rVV10, 6 runs (44 to 107 atoms): 215 to 534 s each on 32 vCPUs (AMD EPYC, Intel Xeon).", "single points in VASP, in rev-vdW-DF2, with spin, 3 runs (59 to 107 atoms): 143 to 343 s each on 32 vCPUs (AMD EPYC, Intel Xeon).", "search over packings with the learned potential PET-MAD-S and D3 (59 atoms): 258 s on 16 vCPUs (Intel Xeon).", "rev-vdW-DF2 relaxation in VASP, with the learned potential PET-MAD-S choosing the steps, 3 runs (44 atoms): 279 to 502 s each on 16 vCPUs (AMD EPYC).", "single points in VASP, in rev-vdW-DF2, optB88-vdW, BEEF-vdW (44 atoms): 317 s on 16 vCPUs (AMD EPYC)."]}